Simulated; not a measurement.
{"title": "F dissolved in NbAl₃, between its sites and at its vacancies", "series": ["F in intermetallic compounds, at vacancies", "F in intermetallic compounds, between the sites", "Light impurities in NbAl₃, at Al vacancies", "Light impurities in NbAl₃, at Nb vacancies", "Light impurities in NbAl₃, between the sites"], "method": "Plane-wave PAW DFT in VASP 6.6.1, in a neutral periodic cell of the ideal crystal, of fixed size, with no spin–orbit coupling. The supercells have no spin, though PBEsol tested the guest's main structures for a moment. The learned potentials PET-OMat-S 1.0 and PET-MAD-S 1.6 proposed structures and shaped the optimiser's steps, and give none of the values. r²SCAN relaxed them with quicker settings: a coarse 2×2×2 k-mesh, a smearing of 0.2 eV, a cutoff of 400 eV, and softer PAW datasets, some with fewer semicore shells. Those also gave the guest's force constants, by central differences with the host held still. Its final energies are single points at 500 eV, with the recommended or harder datasets, on a 5×5×4 mesh in the coarse mesh's density (Harris's energy), extrapolated from a smearing of 0.1 eV to none. For those each structure was given any symmetry that it had within 0.1 Å, and stretched to those datasets' lattice, which was relaxed at 800 eV. r²SCAN+rVV10, PBEsol and RPBE gave single points at those structures on the coarse mesh, stretched to each one's own lattice (for r²SCAN+rVV10 only to first order, by the pressure), and take r²SCAN's correction for the mesh and its force constants. Each relaxed its own gases and elements.", "search": "Each potential relaxed the guest from starts all over the crystal and within 2.8 Å of each vacancy, and shook the lowest forms. Forms with a neighbour of another element in the vacancy, and the guest at that neighbour's site, were also sought. r²SCAN screened the unlike low ones by single points, and relaxed the likeliest. A lower form can be missed, and the guest meets no other defect or guest. Twenty random cases were searched again, harder and from another seed but with the same potentials. They gave no lower interstitial, and one trap that was 0.04 eV lower. ", "definitions": "A solution energy is that of putting one guest atom in the crystal, in the lowest form found, and is positive where that costs energy. It's static unless it has the zero-point energies, of the guest and the gas alone. At a vacancy the guest may take the empty site or lie beside it, and the removed atom joins its own pure element (face-centred cubic Al; body-centred cubic Nb), so those energies are lower in a crystal that is poor in that element, and the sites are not for one equilibrium. A binding energy is that gained when an interstitial guest meets a vacancy that is already there. A solubility is the guests per host atom in equilibrium with 1 bar of each named gas, for an ideal gas and guests that don't meet. Above about −2 it only says how far the guest's activity must fall for the solution to be dilute, and any compound that the guest forms with the host would cap it. Values at a temperature count the guest's own harmonic vibrations and its equivalent places, but not the host's vibrations, expansion, melting or changes of phase, which can be worth a decade or two. A relaxation volume is the defect's swelling of the crystal at a fixed shape: the rise in the cell's pressure times its volume, over the bulk modulus for an even scaling of the perfect crystal. A free crystal's can differ much where the crystal is anisotropic or its atoms shift under pressure, and a small one even in sign. The strain energy is roughly what the even swelling would release, and hasn't been taken off.", "known_errors": "We found no sound measurement for this sort of guest and host, so these values are unchecked. In tests, a still finer mesh moved solution and binding energies by up to 0.07 eV (6%) in eight cases, harder datasets at 600 eV by up to 0.04 eV (1%) in six, and a self-consistent density moved five solution energies by up to 0.03 eV (1%). Seventeen metals' vacancies were within 3% of a second program's. The fine mesh's own correction can be 0.6 eV (20 to 60%), so the other methods, which borrow it, aren't wholly independent. The cell's size wasn't tested. Relaxation volumes come from the coarse mesh, and were up to 12% off for five interstitials, and probably about 20% for copper's vacancy, though one doubtful test gave 50%.", "host": {"name": "NbAl₃", "structure": "TiAl₃ type", "space_group": "I4/mmm (139)", "r²SCAN lattice constants, Å": [3.831, 3.831, 8.57], "r²SCAN bulk modulus, under a uniform stretch with no relaxation, GPa": 137, "supercell": "108 sites, about 12 Å or more from their images", "formation energy, eV per atom": {"r²SCAN": -0.48, "r²SCAN+rVV10": -0.48, "PBEsol": -0.42, "RPBE": -0.42}, "r²SCAN mean Bader charges, e": {"Nb": -0.7, "Al": 0.23}}, "forms": {"as an interstitial": {"solution energy, eV": {"from F₂ gas": {"static": {"r²SCAN": -0.7, "r²SCAN+rVV10": -0.77, "PBEsol": -0.54, "RPBE": -0.21}, "with zero-point energies": {"r²SCAN": -0.66, "r²SCAN+rVV10": -0.73, "PBEsol": -0.5, "RPBE": -0.17}}, "from HF, leaving H₂": {"static": {"r²SCAN": 2.12, "r²SCAN+rVV10": 2.05, "PBEsol": 2.26, "RPBE": 2.49}, "with zero-point energies": {"r²SCAN": 2.08, "r²SCAN+rVV10": 2.01, "PBEsol": 2.21, "RPBE": 2.45}}}, "agreement": "r²SCAN, r²SCAN+rVV10, PBEsol and RPBE put the static solution energy from F₂ gas from -0.77 to -0.21 eV, a spread of 80% of r²SCAN's value.", "log₁₀ of the solubility in this form": {"under F₂": {"100 °C": {"r²SCAN": 5.1, "r²SCAN+rVV10": 6.0, "PBEsol": 2.9, "RPBE": -1.6}, "400 °C": {"r²SCAN": 1.0, "r²SCAN+rVV10": 1.5, "PBEsol": -0.2, "RPBE": -2.7}, "800 °C": {"r²SCAN": -0.8, "r²SCAN+rVV10": -0.5, "PBEsol": -1.5, "RPBE": -3.1}}, "under HF and H₂": {"100 °C": {"r²SCAN": -32.4, "r²SCAN+rVV10": -31.4, "PBEsol": -34.2, "RPBE": -37.3}, "400 °C": {"r²SCAN": -19.9, "r²SCAN+rVV10": -19.3, "PBEsol": -20.9, "RPBE": -22.6}, "800 °C": {"r²SCAN": -14.0, "r²SCAN+rVV10": -13.7, "PBEsol": -14.6, "RPBE": -15.7}}}, "r²SCAN's lowest form": {"form": "The guest lies 1.46 Å from the nearest site, which is one of Al.", "guest's nearest atoms' distances, Å": {"Al": [1.8, 1.8], "Nb": [2.19]}, "guest's Bader charge, e": -1.04, "guest's Bader volume, Å³": 9.5, "quanta of the guest's vibrations, meV": [23, 53, 61], "relaxation volume, Å³": 12.2, "strain energy of the fixed cell, eV": 0.04, "atoms around the guest (x y z from it, Å)": "Al 0.71 -1.61 0.37; Al -1.61 0.71 0.37; Nb 0.64 0.64 -1.99; Al 0.61 0.61 2.52; Al 2.63 0.64 0.26; Al 0.64 2.63 0.26; Al -1.33 -1.33 -2.03; Nb -1.35 -1.35 2.48; Al 2.54 -1.30 -1.85; Al -1.30 2.54 -1.85; Al -1.34 -3.22 0.27; Al -3.22 -1.34 0.27"}}, "at the Al vacancy": {"site": "Al has 2 kinds of site, and its lowest vacancy found is on the Wyckoff site 2b with or without the guest.", "lone vacancy's formation energy, eV": {"r²SCAN": 2.44, "r²SCAN+rVV10": 2.51, "PBEsol": 2.31, "RPBE": 2.07}, "solution energy, with the making of the vacancy, eV": {"from F₂ gas": {"static": {"r²SCAN": 0.22, "r²SCAN+rVV10": 0.19, "PBEsol": 0.26, "RPBE": 0.4}, "with zero-point energies": {"r²SCAN": 0.24, "r²SCAN+rVV10": 0.21, "PBEsol": 0.28, "RPBE": 0.43}}, "from HF, leaving H₂": {"static": {"r²SCAN": 3.05, "r²SCAN+rVV10": 3.01, "PBEsol": 3.06, "RPBE": 3.1}, "with zero-point energies": {"r²SCAN": 2.98, "r²SCAN+rVV10": 2.95, "PBEsol": 3.0, "RPBE": 3.04}}}, "binding energy, eV": {"static": {"r²SCAN": 1.52, "r²SCAN+rVV10": 1.55, "PBEsol": 1.51, "RPBE": 1.46}, "with zero-point energies": {"r²SCAN": 1.54, "r²SCAN+rVV10": 1.56, "PBEsol": 1.52, "RPBE": 1.47}}, "agreement": "r²SCAN, r²SCAN+rVV10, PBEsol and RPBE put the static binding energy from 1.46 to 1.55 eV, a spread of 6% of r²SCAN's value.", "log₁₀ of the vacancies per host atom that would trap half of the guests": {"100 °C": {"r²SCAN": -21.4, "r²SCAN+rVV10": -21.8, "PBEsol": -21.2, "RPBE": -20.5}, "400 °C": {"r²SCAN": -12.2, "r²SCAN+rVV10": -12.4, "PBEsol": -12.1, "RPBE": -11.7}, "800 °C": {"r²SCAN": -7.9, "r²SCAN+rVV10": -8.1, "PBEsol": -7.9, "RPBE": -7.6}}, "in r²SCAN": {"form": "The guest lies 1.09 Å from the nearest site, which is one of Al. Site with no atom of its own within 0.7 Å: Al (1.1 Å from the guest).", "guest's nearest atoms' distances, Å": {"Al": [1.88], "Nb": [2.29, 2.29]}, "guest's Bader charge, e": -0.93, "guest's Bader volume, Å³": 10.6, "quanta of the guest's vibrations, meV": [33, 36, 40], "relaxation volume, Å³": 2.7, "strain energy of the fixed cell, eV": 0.0, "atoms around the guest (x y z from it, Å)": "Al 0.00 -0.97 1.62; Nb 1.98 -0.99 -0.57; Nb -1.98 -0.99 -0.57; Al -2.00 0.98 1.61; Al 2.00 0.98 1.61; Al 0.00 -1.01 -2.73; Al 0.00 -2.90 -0.58; Al 0.00 2.80 1.51; Al 1.90 0.93 -2.66; Al -1.90 0.93 -2.66"}}, "at the Nb vacancy": {"lone vacancy's formation energy, eV": {"r²SCAN": 2.8, "r²SCAN+rVV10": 2.84, "PBEsol": 2.49, "RPBE": 2.37}, "solution energy, with the making of the vacancy, eV": {"from F₂ gas": {"static": {"r²SCAN": -0.29, "r²SCAN+rVV10": -0.32, "PBEsol": -0.44, "RPBE": -0.22}, "with zero-point energies": {"r²SCAN": -0.27, "r²SCAN+rVV10": -0.31, "PBEsol": -0.43, "RPBE": -0.2}}, "from HF, leaving H₂": {"static": {"r²SCAN": 2.54, "r²SCAN+rVV10": 2.5, "PBEsol": 2.36, "RPBE": 2.48}, "with zero-point energies": {"r²SCAN": 2.47, "r²SCAN+rVV10": 2.43, "PBEsol": 2.29, "RPBE": 2.41}}}, "binding energy, eV": {"static": {"r²SCAN": 2.38, "r²SCAN+rVV10": 2.4, "PBEsol": 2.4, "RPBE": 2.37}, "with zero-point energies": {"r²SCAN": 2.41, "r²SCAN+rVV10": 2.42, "PBEsol": 2.42, "RPBE": 2.4}}, "agreement": "r²SCAN, r²SCAN+rVV10, PBEsol and RPBE put the static binding energy from 2.37 to 2.40 eV, a spread of 1% of r²SCAN's value.", "log₁₀ of the vacancies per host atom that would trap half of the guests": {"100 °C": {"r²SCAN": -33.4, "r²SCAN+rVV10": -33.6, "PBEsol": -33.5, "RPBE": -33.3}, "400 °C": {"r²SCAN": -19.0, "r²SCAN+rVV10": -19.1, "PBEsol": -19.1, "RPBE": -18.9}, "800 °C": {"r²SCAN": -12.3, "r²SCAN+rVV10": -12.4, "PBEsol": -12.4, "RPBE": -12.3}}, "in r²SCAN": {"form": "The guest lies 1.4 Å from the nearest site, which is one of Nb. Site with no atom of its own within 0.7 Å: Nb (1.4 Å from the guest).", "guest's nearest atoms' distances, Å": {"Al": [1.93, 1.93]}, "guest's Bader charge, e": -1.03, "guest's Bader volume, Å³": 11.9, "quanta of the guest's vibrations, meV": [20, 31, 36], "relaxation volume, Å³": 2.3, "strain energy of the fixed cell, eV": 0.0, "atoms around the guest (x y z from it, Å)": "Al 0.32 -1.71 -0.85; Al -1.71 0.32 -0.85; Al 0.33 2.38 -0.88; Al 2.38 0.33 -0.88; Al -1.59 -1.59 1.42; Al -1.57 2.18 1.35; Al 2.18 -1.57 1.35; Al 0.31 0.31 -3.00; Al 2.15 2.15 1.30"}}}, "run_times": ["a perfect crystal, relaxed in r²SCAN in VASP, 4 runs (1 to 4 atoms): 50 to 892 s each on 32 vCPUs (AMD EPYC).", "a perfect crystal, relaxed in PBEsol in VASP, 3 runs (1 to 4 atoms): 27 to 309 s each on 32 vCPUs (AMD EPYC).", "a perfect crystal, relaxed in RPBE in VASP, 3 runs (1 to 4 atoms): 27 to 471 s each on 32 vCPUs (AMD EPYC, Intel Xeon).", "a perfect crystal, relaxed in r²SCAN+rVV10 in VASP, 3 runs (1 to 4 atoms): 52 to 593 s each on 32 vCPUs (AMD EPYC).", "a reference gas, relaxed in r²SCAN in VASP, with its vibrations, 3 runs (2 atoms): 197 to 355 s each on 16 vCPUs (AMD EPYC, Intel Xeon).", "a reference gas, relaxed in PBEsol in VASP, with its vibrations, 3 runs (2 atoms): 142 to 195 s each on 16 vCPUs (AMD EPYC, Intel Xeon).", "a reference gas, relaxed in RPBE in VASP, with its vibrations, 3 runs (2 atoms): 90 to 153 s each on 16 vCPUs (AMD EPYC).", "a reference gas, relaxed in r²SCAN+rVV10 in VASP, with its vibrations, 3 runs (2 atoms): 550 to 829 s each on 16 vCPUs (AMD EPYC).", "single points in r²SCAN and r²SCAN+rVV10 in VASP, with Bader charges by critic2, and r²SCAN's levels on the fine mesh, 9 runs (107 to 109 atoms): 1,783 to 6,093 s each on 32 vCPUs (AMD EPYC, Intel Xeon).", "a PBEsol single point in VASP, on the coarse mesh, 9 runs (107 to 109 atoms): 289 to 697 s each on 16 vCPUs (AMD EPYC, Intel Xeon).", "a RPBE single point in VASP, on the coarse mesh, 9 runs (107 to 109 atoms): 442 to 714 s each on 16 vCPUs (AMD EPYC, Intel Xeon).", "a search for forms and paths with the learned potential PET-OMat-S 1.0, which only proposes structures (109 atoms): 397 s on 8 vCPUs (Intel Xeon).", "a search for forms and paths with the learned potential PET-MAD-S 1.6, which only proposes structures (109 atoms): 1,056 s on 8 vCPUs (AMD EPYC).", "the choice of the next runs, with any further paths from the learned potential PET-OMat-S 1.0, 10 runs: 2 to 3 s each on 4 vCPUs (AMD EPYC, Intel Xeon).", "a r²SCAN single point in VASP, to screen a proposed structure, 33 runs (107 to 109 atoms): 303 to 1,610 s each on 16 vCPUs (AMD EPYC, Intel Xeon).", "a r²SCAN relaxation in VASP, with the guest's force constants, 6 runs (108 to 109 atoms): 1,451 to 3,123 s each on 32 vCPUs (AMD EPYC, Intel Xeon).", "a r²SCAN search for a saddle in VASP, with the guest's force constants and a descent to its ends, 3 runs (109 atoms): 1,914 to 3,334 s each on 32 vCPUs (AMD EPYC, Intel Xeon).", "PBEsol single points in VASP, with and without spin, 4 runs (108 to 109 atoms): 953 to 1,268 s each on 16 vCPUs (AMD EPYC, Intel Xeon).", "a search for single sites' forms with the learned potential PET-MAD-S 1.6, which only proposes structures, 2 runs (107 atoms): 282 to 383 s each on 4 vCPUs (Intel Xeon).", "a search for single sites' forms with the learned potential PET-OMat-S 1.0, which only proposes structures, 2 runs (107 atoms): 157 to 212 s each on 4 vCPUs (Intel Xeon).", "a r²SCAN relaxation in VASP, 2 runs (107 atoms): 784 to 1,530 s each on 32 vCPUs (AMD EPYC, Intel Xeon).", "a search for the guest's forms at a vacancy with the learned potential PET-OMat-S 1.0, which only proposes structures, 4 runs (108 atoms): 174 to 229 s each on 8 vCPUs (AMD EPYC, Intel Xeon).", "a search for the guest's forms at a vacancy with the learned potential PET-MAD-S 1.6, which only proposes structures, 2 runs (108 atoms): 262 to 326 s each on 8 vCPUs (AMD EPYC, Intel Xeon)."]}